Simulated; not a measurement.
{"formula": "Y10NiZn3", "space_group": "P6_3/mmc", "property": "plasma frequency and Fermi velocity", "method": {"name": "r²SCAN", "program": "The DFT code and BoltzTraP2 26.3.1", "known_error": "In our tests on 28 metals, its plasma frequencies missed the measured ones by 13% in the median and were mostly too high, most of all in the magnets Fe and FeSn, at 1.7 and 2.6 times the measured."}, "notes": ["BoltzTraP2 interpolated the bands from 1125 irreducible k-points. The sums over the Fermi surface are at 300 K, without spin–orbit coupling. The plasma frequency is Drude's, unscreened. All electrons are taken to have one mean free path λ, which isn't calculated. Correlations that make electrons heavier are left out."], "structure": {"cell": {"a": 9.557, "c": 9.448}, "sites": [["Y", "2a", 0, 0, 0], ["Y", "6h", 0.5444, 0.0888, 0.25], ["Y", "12k", 0.2079, 0.4158, 0.0645], ["Ni", "2c", "1/3", "2/3", 0.25], ["Zn", "6h", 0.8834, 0.7668, 0.25]], "relaxed_in": "r²SCAN", "starting_structure": "a guess, made by putting other elements into another crystal's structure, and relaxing or resizing it with learned potentials"}, "values": {"plasma_frequency_eV": 1.2, "rms_fermi_velocity_1e5_m_per_s": 1.62, "resistivity_times_mean_free_path_1e-16_ohm_m2": 60.3, "lowest_plasma_frequency_eV": 1.18, "highest_plasma_frequency_eV": 1.23, "resistivity_times_mean_free_path_along_best_axis_1e-16_ohm_m2": 55.6, "resistivity_times_mean_free_path_along_worst_axis_1e-16_ohm_m2": 63.0}, "ground_state": {"method": "r²SCAN", "program": "dft", "energy_above_hull_meV_per_atom": 14, "magnetic_order": "none"}, "notes_on_the_results": {"notes": ["The plasma frequency is 1.18 eV in the ab plane and 1.23 along c, with a root mean square of 1.20. On their own k-mesh, these sums have 0.56 states per eV and atom at the Fermi level.", "The resistivity times λ is 63.0 × 10⁻¹⁶ Ω m² in the ab plane and 55.6 along c, with a harmonic mean of 60.3."]}, "run_times": {"this_property": ["r²SCAN single point with band energies, 12 runs (28 atoms, 80 k-points): from 14 s (bands at 15 k-points) to 4.4 min (bands at 320 k-points) on 16 vCPUs, summing to 26 min.", "BoltzTraP2, band interpolation and Boltzmann transport, 6 runs (28 atoms, 16 bands): from 3 s (15 irreducible k-points) to 17 s (1,125 irreducible k-points) on 4 vCPUs (AMD EPYC), summing to 37 s.", "Together these used 6.8 vCPU-hours."]}}